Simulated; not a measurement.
{"formula": "Gd2NF3", "space_group": "C2/m", "property": "magnetic ordering temperature, exchange couplings and magnons", "method": {"name": "r²SCAN fit to collinear orders' energies, with a classical Monte Carlo", "program": "The DFT code and UppASD 6.0.2", "known_error": "Our tests had too few crystals with such spins to give its error."}, "notes": ["These values belong to the calculated collinear order, which may well not be the real one, and another order would have others.", "The couplings are from the energies of collinear orders, with the relaxed crystal held. 25 runs were made, in cells of up to 24 atoms. The k-meshes have 30 to 60 points.", "The model leaves out anisotropy, which can hold a collinear order against a small gain.", "The Curie–Weiss temperature is much rougher than an ordering temperature, and can have the wrong sign where couplings compete.", "A coupling's neighbours are the number of such pairs that an atom of its first site has, on average.", "With the same couplings, quantum spins S would have mean-field and Curie–Weiss temperatures (S + 1)/S times as large as these classical ones.", "The model leaves out the spins' dipolar energy, which matters where they order at a few kelvin.", "An element's sites are numbered as they come in the structure.", "The remaining notes are on the crystal's structure and ground state.", "The gap of a halide in r²SCAN is typically 25 to 35% too narrow, by our tests.", "r²SCAN can choose the wrong magnetic order, or give one to a crystal that really has none."], "caution": "Some of these results are doubtful; see the notes after them.", "structure": {"cell": {"a": 13.289, "b": 3.89, "c": 6.801, "beta": 99.84}, "sites": [["Gd", "4i", 0.1059, 0, 0.3859], ["Gd", "4i", 0.3775, 0, 0.1476], ["N", "4i", 0.0659, 0, 0.6977], ["F", "4i", 0.2004, 0, 0.0954], ["F", "4i", 0.3137, 0, 0.4699], ["F", "4i", 0.4312, 0, 0.8307]], "relaxed_in": "r²SCAN", "starting_structure": "a guess, made by putting other elements into another crystal's structure, and relaxing or resizing it with learned potentials"}, "values": {"neel_temperature_K": null, "mean_field_temperature_K": null, "curie_weiss_temperature_K": -11, "model_keeps_the_order": false, "magnon_bandwidth_meV": null, "mean_spins_with_what_they_induce_μB": {"Gd1": 7.0, "Gd2": 7.0}, "chief_couplings": [{"pair": "Gd1–Gd1", "distance_Å": 3.44, "neighbours": 1, "spins": "opposed", "J_meV": -2.14}, {"pair": "Gd1–Gd1", "distance_Å": 4.34, "neighbours": 2, "spins": "opposed", "J_meV": 0.08}, {"pair": "Gd1–Gd1", "distance_Å": 5.19, "neighbours": 2, "spins": "opposed", "J_meV": -0.08}, {"pair": "Gd1–Gd2", "distance_Å": 3.7, "neighbours": 2, "spins": "opposed", "J_meV": -0.54}, {"pair": "Gd1–Gd2", "distance_Å": 3.73, "neighbours": 2, "spins": "parallel", "J_meV": -0.34}, {"pair": "Gd1–Gd2", "distance_Å": 4.16, "neighbours": 2, "spins": "parallel", "J_meV": 0.05}, {"pair": "Gd1–Gd2", "distance_Å": 4.2, "neighbours": 1, "spins": "parallel", "J_meV": 0.06}, {"pair": "Gd2–Gd2", "distance_Å": 3.89, "neighbours": 2, "spins": "parallel", "J_meV": -0.28}, {"pair": "Gd2–Gd2", "distance_Å": 4.12, "neighbours": 1, "spins": "parallel", "J_meV": 0.1}, {"pair": "Gd2–Gd2", "distance_Å": 4.12, "neighbours": 2, "spins": "parallel", "J_meV": 0.06}, {"pair": "Gd2–Gd2", "distance_Å": 5.31, "neighbours": 1, "spins": "opposed", "J_meV": -0.14}]}, "ground_state": {"method": "r²SCAN", "program": "dft", "energy_above_hull_meV_per_atom": 0, "magnetic_order": "antiferromagnetic", "kind_of_order_is_decided_in_this_method": false}, "notes_on_the_results": {"notes": ["They are fitted to E = −Σ J e·e over pairs of unit vectors, so a positive J favours parallel spins. There are 16 couplings, out to 5.8 Å, which take in those of longer bonds. Of the couplings, 5 are too small to tell from none, and taken as none. The fit misses the energies by 0.02 meV per spin, where those energies span 2.2 meV per spin.", "All of one atom's couplings add up to: Gd1 +2.71, Gd2 +0.37 meV. In such a sum each counts as positive where it favours this order. In the model, parallel spins lie 2.2 meV per spin above this order, with the structure held.", "Cooled in UppASD, the model ends in a spiral or canted state, 0.09 meV per spin below this order. That gain is 9.9% of the cooled state's energy. In that state the Gd1–Gd2 pairs at 3.70 Å that are opposed in this order have a mean cosine of −0.36, and the Gd2–Gd2 pairs at 3.89 Å that are parallel in this order have a mean cosine of −0.74.", "In a classical Monte Carlo (UppASD) the cooled state orders at 1.6 K, against 9.7 K in mean field. Since that state isn't the collinear order that was calculated, neither of its temperatures is given as a value.", "The remaining notes are on the crystal's structure and ground state.", "The magnetic order is undecided, since the lowest states are too close to rank with confidence.", "The gap depends on the order: in r²SCAN and on the same k-points, another state, with a net moment of 7.0 μB per formula unit, has a gap that is 0.09 eV narrower."]}, "run_times": {"this_property": ["r²SCAN single point, 16 runs (24 atoms, 36 k-points, spin-polarised): 9 to 41 s each on 16 vCPUs, summing to 5.4 min.", "r²SCAN single point, 9 runs (spin-polarised): from 21 s (12 atoms, 60 k-points) to 44 s (24 atoms, 30 k-points) on 4 vCPUs (Intel Xeon), summing to 4.7 min.", "UppASD, classical Heisenberg Monte Carlo temperature scan with the model's ground state (8 spins and 50 couplings per cell, supercells of some thousands of spins): 63 s on 16 vCPUs (AMD EPYC).", "Together these used 2.0 vCPU-hours."]}}